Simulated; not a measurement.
{"formula": "Fr2CuCrSe4", "space_group": "Fddd", "property": "orbital make-up of the electronic states", "method": {"name": "r²SCAN+rVV10, with Löwdin's projections of the states", "program": "our DFT code", "known_error": "In our tests on 61 crystals, our DFT code and VASP agreed within 0.05 eV on a centre and 1 point on a share nine times in ten, but another choice of orbitals often changes a share by 10 to 60% of itself, and typically moves a centre by 0.1 eV, or by 0.3 for an early metal's d and 0.7 for a metal's p."}, "notes": ["Our DFT code projects the states on free atoms' orbitals, made orthogonal by Löwdin's method, and our own script averages over energy, so counts and shares are approximate.", "A shell's centre is the mean energy of the middle 80% of its filled states, over all its element's atoms, and its marks are the means around their 10% and 90% points. Its count includes its share of the bonds, so a formally empty shell has one too.", "Energies are from the Fermi level, and states are counted down to −12 eV, or −17 for Cr 3d and Se 4p. A shell may have gaps between its marks, so its centre is a mean and needn't be a level. Weight in a distant band can pull a mark far out, and the centre too.", "Densities of states are of both spins, and are converged to about 5%, except beside narrow peaks and in dips. Those at the Fermi level are averaged over about 0.1 eV, so beside a steep edge they take in its tail.", "The empty d shell of Fr isn't projected on, though those of Ca, Sr and Ba are. So the other atoms' figures take in part of that weight, and can read up to about a fifth higher than they would beside one of those three.", "The rest of the states lies in shells that aren't named, such as most elements' outer s, or in no orbital, as between the atoms. Most metals' empty p shells aren't projected on, so their neighbours' counts and shares take in part of that weight.", "These states are calculated without spin–orbit coupling, which would split Se 4p.", "The remaining notes are on the crystal's structure and ground state.", "Nearly all the compounds of Fr from which the hull is built are copies of like elements' compounds, so a missing competing phase is likelier than usual.", "Without a U, r²SCAN+rVV10 can turn an insulating sulfide or selenide with moments into a metal, as r²SCAN did GaV₄S₈ in our tests, though most such metals had no gap in HSE06 either.", "r²SCAN+rVV10 can give a metal moments that are too large, or that the real one lacks, and can choose the wrong order."], "values": {"filled_shells": {"Cu 3d": {"electrons_per_atom": 9.6, "centre_eV": -2.47, "lower_mark_eV": -3.5, "upper_mark_eV": -0.8}, "Cr 3d": {"electrons_per_atom": 4.9, "centre_eV": -2.48, "lower_mark_eV": -5.0, "upper_mark_eV": -0.6}, "Se 4p": {"electrons_per_atom": 4.7, "centre_eV": -2.44, "lower_mark_eV": -4.1, "upper_mark_eV": -0.5}}, "states_at_the_fermi_level_per_eV_per_atom": 0.56, "mean_states_per_eV_per_atom_in_ranges_from_the_fermi_level": {"−1.5 to 0 eV": 0.66, "−0.3 to 0 eV": 0.66, "0 to 0.3 eV": 0.27, "0 to 1.5 eV": 0.3}, "shares_at_the_fermi_level_percent": {"Se 4p": 56, "Cr 3d": 31, "Cu 3d": 8, "the rest": 5}, "states_at_the_fermi_level_per_eV_per_atom_of_its_element": {"Cu 3d": 0.37, "Cr 3d": 1.38, "Se 4p": 0.62}}, "structure": {"origin_choice": 2, "cell": {"a": 5.709, "b": 14.488, "c": 24.935}, "sites": [["Fr", "16g", 0.125, 0.125, 0.3025], ["Cu", "8a", 0.125, 0.125, 0.125], ["Cr", "8b", 0.125, 0.125, 0.625], ["Se", "32h", 0.1099, 0.2839, 0.8229]], "relaxed_in": "r²SCAN+rVV10", "starting_structure": "a guess, made by putting other elements into another crystal's structure, with its cell estimated from like compounds, by learned potentials and a fit to DFT's volumes"}, "ground_state": {"method": "r²SCAN+rVV10", "program": "our DFT code", "energy_above_hull_meV_per_atom": 40, "magnetic_order": "ferromagnetic"}, "notes_on_the_results": {"notes": ["Within 1.5 eV of the Fermi level the density of states, per eV and atom and averaged over about 0.1 eV, is highest (1.25) at −0.80 eV. It stays above half of that from −0.97 to −0.08 eV. Within 1.5 eV of the Fermi level it is lowest (0.015) at +0.75 eV."]}, "run_times": {"this_property": ["Our DFT code, r²SCAN+rVV10 single point with density of states (16 atoms, 7×7×7 k-mesh, 13×13×13 k-mesh for the density of states, spin-polarised): 11 min on 16 vCPUs (Intel Xeon)."]}}